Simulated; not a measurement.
{"formula": "CsBr4", "space_group": "P2_1/c", "property": "orbital make-up of the electronic states", "method": {"name": "r²SCAN+rVV10, with Löwdin's projections of the states", "program": "our DFT code", "known_error": "In our tests on 61 crystals, our DFT code and VASP agreed within 0.05 eV on a centre and 1 point on a share nine times in ten, but another choice of orbitals often changes a share by 10 to 60% of itself, and typically moves a centre by 0.1 eV, or by 0.3 for an early metal's d and 0.7 for a metal's p."}, "notes": ["Our DFT code projects the states on free atoms' orbitals, made orthogonal by Löwdin's method, and our own script averages over energy, so counts and shares are approximate.", "A shell's centre is the mean energy of the middle 80% of its filled states, over all its element's atoms, and its marks are the means around their 10% and 90% points. Its count includes its share of the bonds, so a formally empty shell has one too.", "Energies are from the valence-band top, and states are counted down to −17 eV. A shell may have gaps between its marks, so its centre is a mean and needn't be a level. Weight in a distant band can pull a mark far out, and the centre too.", "The shares of the highest filled and the lowest empty state are means over any states that are degenerate with them. Those within 0.3 eV can differ, since a flatter band nearby can outweigh that state.", "The rest of the states lies in shells that aren't named, such as most elements' outer s, or in no orbital, as between the atoms. Most metals' empty p shells aren't projected on, so their neighbours' counts and shares take in part of that weight.", "The empty d shell of Cs isn't projected on, so the other atoms' shares take in part of that weight.", "These states are calculated without spin–orbit coupling, which would split Br 4p and Cs 5p.", "The remaining notes are on the crystal's structure and ground state.", "The gap of a halide in r²SCAN+rVV10 is typically 25 to 35% too narrow, by our tests."], "values": {"filled_shells": {"Cs 5p": {"electrons_per_atom": 6.0, "centre_eV": -6.62, "lower_mark_eV": -6.7, "upper_mark_eV": -6.3}, "Br 4p": {"electrons_per_atom": 5.2, "centre_eV": -1.64, "lower_mark_eV": -4.2, "upper_mark_eV": -0.2}}, "shares_within_0.3_eV_of_the_valence_band_top_percent": {"Br 4p": 99, "the rest": 1}, "shares_within_0.3_eV_of_the_conduction_band_bottom_percent": {"Br 4p": 94, "the rest": 6}, "shares_of_the_highest_filled_state_percent": {"Br 4p": 99, "the rest": 1}, "shares_of_the_lowest_empty_state_percent": {"Br 4p": 93, "the rest": 7}}, "structure": {"cell": {"a": 9.317, "b": 8.063, "c": 10.503, "beta": 114.1}, "sites": [["Cs", "4e", 0.2218, 0.1335, 0.3089], ["Br", "4e", 0.0505, 0.6376, 0.9961], ["Br", "4e", 0.1772, 0.5332, 0.4599], ["Br", "4e", 0.3772, 0.7064, 0.3922], ["Br", "4e", 0.4502, 0.1123, 0.6782]], "relaxed_in": "r²SCAN+rVV10", "starting_structure": "a guess, made by putting other elements into another crystal's structure, and relaxing or resizing it with learned potentials"}, "ground_state": {"method": "r²SCAN+rVV10", "program": "our DFT code", "energy_above_hull_meV_per_atom": 0, "magnetic_order": "none"}, "notes_on_the_results": {"notes": ["The highest energy at which Cs 5p holds most of the states is −6.51 eV, and the next band begins 1.90 eV above that."]}, "run_times": {"this_property": ["Our DFT code, r²SCAN+rVV10 single point with density of states (20 atoms, 3×3×3 k-mesh, 294-point k-mesh for the density of states): 92 s on 16 vCPUs (Intel Xeon)."]}}